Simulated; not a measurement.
{"formula": "La3Tl2Sn5", "space_group": "Cmmm", "property": "plasma frequency and Fermi velocity", "method": {"name": "r²SCAN", "program": "The DFT code and BoltzTraP2 26.3.1", "known_error": "In our tests on 28 metals, its plasma frequencies missed the measured ones by 13% in the median and were mostly too high, most of all in the magnets Fe and FeSn, at 1.7 and 2.6 times the measured."}, "notes": ["BoltzTraP2 interpolated the bands from 2300 irreducible k-points. The sums over the Fermi surface are at 300 K, without spin–orbit coupling. The plasma frequency is Drude's, unscreened. All electrons are taken to have one mean free path λ, which isn't calculated. Correlations that make electrons heavier are left out."], "structure": {"cell": {"a": 4.576, "b": 26.421, "c": 4.825}, "sites": [["La", "2a", 0, 0, 0], ["La", "4i", 0, 0.1848, 0], ["Tl", "4j", 0, 0.0966, 0.5], ["Sn", "2c", 0.5, 0, 0.5], ["Sn", "4i", 0, 0.4079, 0], ["Sn", "4j", 0, 0.2873, 0.5]], "relaxed_in": "r²SCAN", "starting_structure": "a guess, made by putting other elements into another crystal's structure, and relaxing or resizing it with learned potentials"}, "values": {"plasma_frequency_eV": 3.94, "rms_fermi_velocity_1e5_m_per_s": 5.47, "resistivity_times_mean_free_path_1e-16_ohm_m2": 19.1, "lowest_plasma_frequency_eV": 3.1, "highest_plasma_frequency_eV": 4.31, "resistivity_times_mean_free_path_along_best_axis_1e-16_ohm_m2": 16.4, "resistivity_times_mean_free_path_along_worst_axis_1e-16_ohm_m2": 28.2}, "ground_state": {"method": "r²SCAN", "program": "dft", "energy_above_hull_meV_per_atom": 14, "magnetic_order": "none"}, "notes_on_the_results": {"notes": ["The plasma frequency is 4.31 eV along c, 4.29 along a and 3.10 along b, with a root mean square of 3.94. On their own k-mesh, these sums have 0.58 states per eV and atom at the Fermi level.", "The resistivity times λ is 16.4 × 10⁻¹⁶ Ω m² along c, 16.6 along a and 28.2 along b, with a harmonic mean of 19.1."]}, "run_times": {"this_property": ["r²SCAN single point with band energies, 9 runs (10 atoms, 160 k-points): from 11 s (bands at 60 k-points) to 76 s (bands at 2,300 k-points) on 16 vCPUs (Intel Xeon), summing to 4.9 min.", "BoltzTraP2, band interpolation and Boltzmann transport, 5 runs (10 atoms, 6 bands): from 3 s (60 irreducible k-points) to 42 s (2,300 irreducible k-points) on 4 vCPUs (AMD EPYC), summing to 61 s.", "Together these used 82 vCPU-minutes."]}}